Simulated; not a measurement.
{"material": "P6₃/mmc Sm(0001) on R-3m Ca₂AsI(10-14)", "family": "metals on semiconductors and insulators", "design": {"substrate": "Ca2AsI", "film": "Sm", "fit": 1}, "method": "One abrupt interface between two stoichiometric slabs in vacuum, at 0 K, with the film strained to the substrate. Indices are on the axes of each space group's standard setting. Each crystal was relaxed beforehand in r²SCAN+rVV10 in VASP. The learned potential PET-MAD ranked its faces and endings, and with D3 chose the arrangement, and but for magnetic metals and some other magnets set the film's thinning and inner displacements and each slab's far face, which DFT holds as they are. r²SCAN+rVV10 in our DFT code (PAW, 480 eV, dipole correction) relaxed up to 6 Å on each side of the interface, and the same atoms of each slab alone, for up to three pairs of endings. The values are those of the pair with the highest work of separation less the cost of its two cuts, which is the potential's less what the bare slabs gain in DFT. Band edges are those of the unstrained bulk crystals in HSE06, plus any spin–orbit shift from r²SCAN in VASP, lined up by the atoms' potentials in each slab's middle, and followed to the interface along any field there.", "check_against_measurements": {"summary": "The barriers were compared with published measurements on 249 pairs, whatever face was measured and with a pair's two barriers related by its measured gap, and were 0.45 eV off for electrons and 0.53 for holes (root mean square), with the largest misses on wide gaps. Their differences between two substrates under one metal beat predicting none, though for electrons only narrowly without the gaps of over 5 eV, but those between two metals on one substrate didn't: they were 0.44 eV off against 0.38, though 70% of those measured at 0.2 eV or more had the right sign. The works were compared with those of 62 pairs, mostly from liquid drops on ceramics or glass and then raised by 28% (the median by which the solid metals' calculated surface energies exceed their liquids' measured surface tensions), and were 0.76 J/m² too high on average, most of all on nitrides, SiC and diamond, and their differences were worse than predicting none (1.04 against 0.54 J/m²). The dipole is unchecked. Where two metals' barriers were calculated to differ by 0.65 eV or more, the measured difference was typically a third of that, so a ranking of metals is the calculation's, and may not hold in real contacts. The 25 electron barriers that were calculated at 0.6 eV or less, with 1.5 eV or more for holes, were 0.5 eV too low on average. About a fifth of the library was added after this comparison: most of its magnets, ordered alloys and semimetals, every crystal of over 24 atoms, and those with Pr, Nd or a noble gas. Eleven electron barriers with those metals, seven of them Cr's, were then 0.77 eV off, or 0.43 without Cr on BN, which was 2.2 eV too low. Three more were stopped unfinished.", "properties": {"electron barrier": {"bar": "missed, with an error in a change of substrate of 0.63 eV, against a bar of 0.40 and 1.31 for predicting no change", "least_change_taken_as_resolved": "0.65 eV"}, "hole barrier": {"bar": "missed, with an error in a change of substrate of 0.80 eV, against a bar of 0.40 and 1.71 for predicting no change", "least_change_taken_as_resolved": "0.8 eV"}}, "failed": {"a barrier's change between two metals on one substrate": "an error of 0.44 eV, against a bar of 0.40 and 0.38 for predicting no change", "work of separation": "an error in a change of 1.04 J/m², against a bar of 0.45 and 0.54 for predicting no change"}}, "known_limit": "Against measurements of liquid metals on crystals with a gap, this method's works of separation did worse than predicting no change. They are those of ideal, clean faces, and can be many times the measured ones, above all on diamond, SiC and nitrides. Where our DFT code holds a lanthanide's 4f shell in the core, it uses pslibrary's PAW files with an added f projector. That projector was set by agreement with VASP, so a repeat in VASP isn't wholly independent. Our DFT code often warns that a k-mesh, which is shifted off Γ, lacks the crystal's symmetry. For 107 bulk crystals with that warning, the HSE06 gaps were within 0.1 eV of VASP's. Its effect on the slabs is untested.", "warnings": ["The 4f electrons of Sm are held in the core, as for a trivalent atom, by pslibrary's PAW files with an added f projector that was set by agreement with VASP.", "Nothing tests how far the two crystals would react in time, or whether this interface could be grown. Other faces, endings or oxygen contents can give very different values."], "substrate": {"formula": "Ca2AsI", "space_group": "R-3m", "lattice_lengths_A": [4.372, 4.372, 22.211], "face": "(10-14)", "cells_in_the_ending": 1, "outer_planes_before_relaxing": "CaAsI, Ca at 0.5 Å", "on_the_relaxed_bare_face": "each element's outermost atom lies at a depth of 0.0 Å for I, 0.0 Å for Ca and 0.1 Å for As", "hse06_gap_eV": 2.1, "r2scan_rvv10_gap_without_spin_orbit_coupling_eV": 1.8, "spin_orbit_coupling_included": true, "bare_ionisation_energy_eV": 4.27, "bare_electron_affinity_eV": 2.17}, "film": {"formula": "Sm", "space_group": "P6_3/mmc", "lattice_lengths_A": [3.631, 3.631, 11.685], "face": "(0001)", "cells_in_the_ending": 1, "outer_planes_before_relaxing": "Sm, Sm at 2.9 Å", "note": "The lattice lengths are the unstrained crystal's, and the bare levels the strained film's.", "bare_work_function_eV": 3.33}, "fit": "10 cells of Sm(0001) on 3 of Ca₂AsI(10-14), with [5-4-10] along [3-2-1-1], in 117.5 Å² and 112 atoms; the film is strained by +3.8% and −0.8% in the plane and −0.9% along its normal", "values": {"electron_barrier_eV": 0.23, "hole_barrier_eV": 1.88, "work_of_separation_J_per_m2": 1.03, "shortest_distance_across_A": 3.1, "interface_dipole_eV": 0.93}, "standard_errors": {}, "definitions": {"electron_barrier_eV": "The substrate's conduction edge less the Fermi level.", "hole_barrier_eV": "The Fermi level less the substrate's valence edge.", "work_of_separation_J_per_m2": "The energy to part the interface into two relaxed slabs, with the film still strained.", "shortest_distance_across_A": "The shortest distance between an atom of the substrate and one of the film.", "interface_dipole_eV": "How far joining raises the film's levels against the substrate's, from where a common vacuum level puts them."}, "search": ["the learned potential PET-MAD, with D3's dispersion, relaxed 32 placings, and has a work of separation of 1.09 J/m² for this one", "Ca₂AsI ends, before relaxing and in one cell of its face, in CaAsI, Ca at 0.5 Å", "Sm ends, before relaxing and in one cell of its face, in Sm, Sm at 2.9 Å", "the potential has no spin, and was given Y in place of Sm"], "other_endings": [], "bonding": "shortest distance across 3.10 Å (Sm–As, the film's atom first); contacts within 1.17 times their covalent radii and 0.7 Å of both atoms' shortest: Sm–As 6.0 per nm² at 3.10–3.41 Å, Sm–Ca 12.8 per nm² at 3.39–4.18 Å, Sm–I 6.0 per nm² at 3.48–3.70 Å", "structure": {"cell_A": [[4.372, 8.961, 0.0], [-8.744, 8.961, 0.0], [0.0, 0.0, 40.32]], "symbols": "Ca As I Ca Ca As I Ca Ca As I Ca Ca As I Ca Ca As I Ca Ca As I Ca Ca As I Ca Ca As I Ca Ca As I Ca Ca As I Ca Ca As I Ca Ca As I Ca Ca As I Ca Ca As I Ca Ca As I Ca Ca As I Ca Ca As I Ca Ca As I Ca Sm Sm Sm Sm Sm Sm Sm Sm Sm Sm Sm Sm Sm Sm Sm Sm Sm Sm Sm Sm Sm Sm Sm Sm Sm Sm Sm Sm Sm Sm Sm Sm Sm Sm Sm Sm Sm Sm Sm Sm", "substrate_atoms": 72, "positions_from_the_learned_potential_A": [[-4.38, 14.39, 6.68], [-6.56, 7.23, 6.71], [-2.19, 11.79, 6.64], [-0.01, 9.14, 6.96], [-6.56, 7.48, 9.62], [-0.0, 9.39, 9.84], [-4.37, 4.91, 9.89], [-2.19, 11.3, 10.04], [-4.37, 9.62, 12.73], [-2.19, 11.52, 12.96], [-6.56, 7.04, 12.96], [-0.0, 13.43, 13.19], [-2.19, 11.75, 15.85], [-4.37, 4.69, 16.08], [-0.0, 9.18, 16.08], [-2.19, 15.56, 16.31], [-4.37, 13.9, 18.94], [-6.56, 6.85, 19.25], [-2.18, 11.25, 19.15], [-4.37, 8.7, 19.47], [-6.57, 6.93, 22.12], [-4.36, 8.92, 22.68], [-0.01, 13.36, 22.25], [-2.22, 10.91, 22.27], [-0.0, 5.43, 6.68], [2.18, 7.23, 6.71], [-6.56, 11.79, 6.64], [-4.38, 9.14, 6.96], [2.18, 7.48, 9.62], [-4.37, 9.39, 9.84], [-4.37, 13.87, 9.89], [-6.56, 11.3, 10.04], [0.0, 0.66, 12.73], [-6.56, 11.52, 12.96], [2.19, 7.04, 12.96], [-4.37, 13.43, 13.19], [-6.56, 11.75, 15.85], [-4.37, 13.66, 16.08], [-4.37, 9.18, 16.08], [2.19, 6.6, 16.31], [0.0, 4.93, 18.94], [2.19, 6.84, 19.24], [-6.56, 11.24, 19.16], [-4.38, 17.68, 19.48], [2.18, 6.95, 22.1], [4.31, 8.99, 22.7], [-4.38, 13.35, 22.2], [-6.58, 10.85, 22.3], [-4.38, 5.43, 6.68], [-2.19, 7.23, 6.71], [-2.19, 2.83, 6.64], [-0.01, 0.18, 6.96], [-2.19, 7.48, 9.62], [-0.0, 0.43, 9.84], [-0.0, 4.91, 9.89], [-2.19, 2.34, 10.04], [0.0, 9.62, 12.73], [-2.19, 2.56, 12.96], [-2.19, 7.04, 12.96], [-0.0, 4.47, 13.19], [-2.19, 2.79, 15.85], [-0.0, 4.69, 16.08], [-0.0, 0.21, 16.08], [-2.19, 6.6, 16.31], [-4.38, 4.93, 18.94], [-2.19, 6.84, 19.24], [-2.19, 2.29, 19.14], [-0.0, 8.7, 19.48], [-2.18, 6.98, 22.11], [0.01, 8.91, 22.62], [0.03, 4.4, 22.22], [2.17, 10.9, 22.26], [-7.01, 9.86, 33.68], [-7.61, 7.83, 30.91], [-0.36, 0.42, 28.01], [-7.69, 7.9, 25.26], [0.86, 4.48, 33.68], [0.26, 2.45, 30.91], [-1.19, 4.01, 28.0], [0.13, 2.37, 25.2], [3.48, 7.17, 33.68], [-5.86, 14.1, 30.91], [1.41, 6.7, 27.96], [-5.86, 13.97, 25.26], [-2.64, 5.38, 33.68], [-3.24, 3.35, 30.91], [-4.72, 4.89, 28.01], [-3.3, 3.41, 25.35], [-0.02, 8.07, 33.68], [-0.61, 6.04, 30.91], [-2.11, 7.56, 27.96], [-0.54, 6.04, 25.23], [2.61, 10.75, 33.68], [2.01, 8.73, 30.91], [0.55, 10.24, 28.01], [2.03, 8.77, 25.1], [-3.51, 8.96, 33.68], [-4.11, 6.93, 30.91], [-5.57, 8.48, 28.02], [-4.21, 6.97, 25.18], [-0.89, 11.65, 33.68], [-1.49, 9.62, 30.91], [-2.94, 11.18, 27.99], [-1.44, 9.5, 25.2], [-4.39, 12.55, 33.68], [-4.99, 10.52, 30.91], [-6.49, 12.04, 27.99], [-4.87, 10.44, 25.27], [-1.77, 15.23, 33.68], [-2.36, 13.21, 30.91], [-3.86, 14.71, 27.99], [-2.35, 13.27, 25.25]], "relaxed_positions_A": [[-4.38, 14.39, 6.68], [-6.56, 7.23, 6.71], [-2.19, 11.79, 6.64], [-0.01, 9.14, 6.96], [-6.56, 7.48, 9.62], [-0.0, 9.39, 9.84], [-4.37, 4.91, 9.89], [-2.19, 11.3, 10.04], [-4.37, 9.62, 12.73], [-2.19, 11.52, 12.96], [-6.56, 7.04, 12.96], [0.0, 13.43, 13.19], [-2.19, 11.75, 15.85], [-4.37, 4.69, 16.08], [0.0, 9.18, 16.08], [-2.19, 15.56, 16.31], [-4.38, 13.89, 18.98], [-6.58, 6.85, 19.22], [-2.19, 11.26, 19.11], [-4.37, 8.7, 19.51], [-6.61, 6.98, 22.09], [-4.36, 8.91, 22.56], [-0.09, 13.45, 22.37], [-2.16, 10.85, 22.24], [-0.0, 5.43, 6.68], [2.18, 7.23, 6.71], [-6.56, 11.79, 6.64], [-4.38, 9.14, 6.96], [2.18, 7.48, 9.62], [-4.37, 9.39, 9.84], [-4.37, 13.87, 9.89], [-6.56, 11.3, 10.04], [0.0, 0.66, 12.73], [-6.56, 11.52, 12.96], [2.19, 7.04, 12.96], [-4.37, 13.43, 13.19], [-6.56, 11.75, 15.85], [-4.37, 13.66, 16.08], [-4.37, 9.18, 16.08], [2.19, 6.6, 16.31], [-0.0, 4.93, 18.98], [2.19, 6.83, 19.21], [-6.57, 11.26, 19.11], [-4.4, 17.69, 19.53], [2.19, 6.92, 22.1], [4.29, 9.03, 22.62], [-4.36, 13.32, 22.26], [-6.56, 10.83, 22.25], [-4.38, 5.43, 6.68], [-2.19, 7.23, 6.71], [-2.19, 2.83, 6.64], [-0.01, 0.18, 6.96], [-2.19, 7.48, 9.62], [-0.0, 0.43, 9.84], [-0.0, 4.91, 9.89], [-2.19, 2.34, 10.04], [0.0, 9.62, 12.73], [-2.19, 2.56, 12.96], [-2.19, 7.04, 12.96], [0.0, 4.47, 13.19], [-2.19, 2.79, 15.85], [0.0, 4.69, 16.08], [0.0, 0.21, 16.08], [-2.19, 6.6, 16.31], [-4.39, 4.94, 18.99], [-2.2, 6.83, 19.2], [-2.22, 2.3, 19.11], [-0.0, 8.68, 19.51], [-2.19, 6.94, 22.08], [0.0, 8.85, 22.54], [-0.01, 4.36, 22.2], [2.09, 10.9, 22.26], [-6.99, 9.83, 33.8], [-7.59, 7.8, 31.03], [-0.34, 0.42, 28.07], [-7.63, 7.94, 25.29], [0.88, 4.45, 33.8], [0.28, 2.42, 31.03], [-1.12, 4.01, 28.08], [0.16, 2.35, 25.15], [3.5, 7.14, 33.8], [-5.84, 14.07, 31.03], [1.43, 6.7, 28.13], [-5.89, 14.04, 25.38], [-2.62, 5.35, 33.8], [-3.22, 3.32, 31.03], [-4.71, 4.91, 28.07], [-3.23, 3.36, 25.46], [0.0, 8.04, 33.8], [-0.6, 6.01, 31.03], [-2.08, 7.52, 28.07], [-0.45, 6.05, 25.22], [2.62, 10.72, 33.8], [2.03, 8.7, 31.03], [0.56, 10.23, 28.12], [2.07, 8.78, 25.12], [-3.5, 8.93, 33.8], [-4.09, 6.9, 31.03], [-5.52, 8.48, 28.08], [-4.22, 6.91, 25.16], [-0.87, 11.62, 33.8], [-1.47, 9.59, 31.03], [-2.89, 11.16, 28.11], [-1.41, 9.45, 25.23], [-4.37, 12.52, 33.8], [-4.97, 10.49, 31.03], [-6.42, 12.0, 28.1], [-4.81, 10.47, 25.25], [-1.75, 15.2, 33.8], [-2.35, 13.18, 31.03], [-3.83, 14.72, 28.07], [-2.34, 13.25, 25.21]], "largest_force_eV_per_A": 0.073}, "run_times": ["structure search with the learned potential PET-MAD and D3 (112 atoms): 122 s on 16 vCPUs (AMD EPYC).", "r²SCAN+rVV10 potentials and edges of a bulk crystal in our DFT code (4 atoms): 8 s on 16 vCPUs (AMD EPYC).", "HSE06 band edges of a bulk crystal in our DFT code (4 atoms): 9 s on 16 vCPUs (AMD EPYC).", "r²SCAN+rVV10 relaxation of a slab in our DFT code, 2 runs (72 to 112 atoms): 41 to 415 s each on 16 vCPUs (AMD EPYC).", "r²SCAN+rVV10 single point of a slab in our DFT code, 2 runs (72 to 112 atoms): 117 to 409 s each on 16 vCPUs (AMD EPYC).", "r²SCAN+rVV10 relaxation of a slab in our DFT code (40 atoms): 266 s on 16 vCPUs (Intel Xeon).", "r²SCAN+rVV10 single point of a slab in our DFT code (40 atoms): 258 s on 16 vCPUs (AMD EPYC)."]}